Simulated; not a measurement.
{"formula": "Ba6P3Br2Cl", "space_group": "P-3m1", "property": "Bader charges", "method": {"name": "r²SCAN+rVV10, with Bader's analysis of the density", "program": "our DFT code", "known_error": "In our tests on over 100 crystals, our DFT code's and VASP's mean charges of an element differed by 0.01 e in the median, and by about 0.3 e at most, in perchlorates, where our DFT code's match a calculation with all the electrons."}, "notes": ["A Bader charge is not an oxidation state: in a salt it's usually smaller, and in an alloy it also counts how the atoms share the space.", "Our own script averages the atoms' charges, and gives any maximum of the density on a bond between two like atoms of a non-metal or metalloid to those atoms.", "The remaining notes are on the crystal's structure and ground state.", "The gap in r²SCAN+rVV10 is typically 20 to 30% too narrow, by our tests."], "values": {"mean_charges_e": {"Ba": 1.37, "P": -1.89, "Br": -0.85, "Cl": -0.87}, "mean_basin_volumes_Å3": {"Ba": 29.9, "P": 43.4, "Br": 43.9, "Cl": 36.7}}, "structure": {"cell": {"a": 4.666, "c": 23.004}, "sites": [["Ba", "2c", 0, 0, 0.2661], ["Ba", "2d", "1/3", "2/3", 0.073], ["Ba", "2d", "1/3", "2/3", 0.5881], ["P", "1a", 0, 0, 0], ["P", "2d", "1/3", "2/3", 0.339], ["Br", "2d", "1/3", "2/3", 0.8305], ["Cl", "1b", 0, 0, 0.5]], "relaxed_in": "r²SCAN+rVV10", "starting_structure": "a guess, made by putting other elements into another crystal's structure, and relaxing or resizing it with learned potentials"}, "ground_state": {"method": "r²SCAN+rVV10", "program": "our DFT code", "energy_above_hull_meV_per_atom": 0, "magnetic_order": "none"}, "run_times": {"this_property": ["Our DFT code, r²SCAN+rVV10 single point with Bader charges (12 atoms, 144 k-points): 31 s on 4 vCPUs (Intel Xeon)."]}}